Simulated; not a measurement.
{"reaction": "HfCl4 + Si(OCH3)(OSiH3)3 → Hf(OSi(OSiH3)3)Cl3 + CH3Cl", "site": "Si(OCH3)(OSiH3)3 stands for a methoxy group. The surface is silica.", "what": "Exchange. It breaks Hf–Cl and C–O, and makes Hf–O and C–Cl.", "about": "In area-selective deposition, unwanted growth often starts at a few sites or flaws of the surface that should stay bare. This is one first reaction at such a site, of a precursor, a fragment of one, an inhibitor, a co-reactant or a by-product. The second reactant is a small molecule that stands for one site of a surface, and its other groups only cap the bonds that would go on into the solid. It's free in the gas, so it lacks the solid's stiffness, crowding and neighbouring sites, and a cap that bends round and binds can set a value or a trend. Each molecule is taken as a monomer, though some dimerise, as many of Al's do. The entropies and rates are those of two free molecules, so they don't give a chance of sticking to a surface. The reaction was listed by rule, so the same pair may react faster in another way, and its molecules may never have been made. A complex may be held by a cap, and needn't be the lowest. Formulas show which atoms were joined at the start, and no multiple bonds.", "method": {"program": "PySCF 2.15.1, in Gaussian basis sets with density fitting. Elements beyond Kr have scalar-relativistic core potentials, and lighter ones no relativity.", "search": "The learned potential OrbMol-v2 searched each molecule's shapes, conformers and spins. It sought the path from random guesses with the bonds half made, and by drawing the free molecules together, and followed each saddle down on both sides. Isomers of one complex are taken to interconvert freely.", "structures": "The lowest few forms of each molecule and the lowest path's saddles were relaxed in ωB97X-D3(BJ), in def2-TZVP with def2-SVP on C and H. So were that path's intermediates, and the reactants' complex and the deepest one where the potential binds them by over 34 kJ/mol, in one whole spin. That functional also gave the harmonic vibrations (by finite differences), the dipoles, the Mayer bond orders and the Hirshfeld charges, whose free atoms are spherical, spin-restricted Hartree–Fock ones.", "energies": "Single points on those structures in def2-TZVPD, with no counterpoise correction. ωB97M-V is the main method, and each molecule has the spin that is lowest in it. Open shells are unrestricted, and so is a singlet saddle, pair's complex or molecule with a partly filled d shell, where ωB97X-D3(BJ) finds that lower. Those states were tested for stability only in that functional, from which the others start. The d⁰ molecules of Cr, Ru and Os were tested too, unless a doubt says otherwise, but are taken as open shells only where all four functionals prefer that by 8 kJ/mol or more, since exact exchange favours it. Other singlet molecules are restricted and untested. r²SCAN has no exact exchange, and usually puts barriers too low. Spin–orbit coupling is left out, but for the levels of free O, OH and halogen atoms, which are from separate first-order PBE0 runs in our DFT code.", "thermal_terms": "Ideal gases at 1 bar, of rigid rotors with unscaled harmonic vibrations, each in one conformer. The entropy of modes under about 100 cm⁻¹ is damped by Grimme's formula. All the methods share these terms.", "rates": "Transition-state theory from the free reactants over each saddle, with Eckart's tunnelling. That is in series with their meeting, as hard spheres 5 Å across, and with the products' parting, by detailed balance with such a meeting (or for a single product, with its falling apart at kT/h). They're forward rates, in the limit of high pressure, with any complex in a steady state. An error of 10 kJ/mol changes one eightfold at 300 °C. The shared entropies' error can be tenfold too, and isn't in the spread."}, "known_errors": ["Against measurements on small molecules, ωB97M-V missed three of our five marks. Its reaction enthalpies are off by 7 kJ/mol on average (8%) in 27 cases with no transition metal, which passed, and by 20 (24%) in 14 with one, which missed. Its 16 rates of abstraction are off threefold on average, which passed. Its 12 other rates are off twentyfold, and their changes between like cases by 106%, which missed. The worst are its only two of transition metals: Ti(NMe2)4 with NH3 is ten million times too slow, for no known reason, and Fe(CO)4 with H2, which changes spin, 20,000 times too fast. Its 20 activation energies are off by 7 kJ/mol (42%), which missed. In that order CCSD(T), which lacks that Ti case, is off by 6%, 16%, elevenfold, eightfold and 21%. Four more cases have no calculated rate. Nearly all the rates are of silanes and germanes, and none is of Mo, W, Ru, Rh or Ir, nor of an exchange between centres, a silylation, an addition to an oxo or a transfer of O.", "In 47 random cases with a rate, most of them small, a separate search from other random starts gave one over ten times higher in 1 (2%), by 300,000 times, and over ten times lower in 2.", "DFT refines only the potential's lowest saddle for a stage, unless that fails. ", "No site's model was checked against a measurement on a surface. So a small difference between two sites may be chance."], "molecules": {"HfCl4": {"spin": "singlet", "reacting_bonds": ["Hf–Cl 2.31 Å, order 1.17"], "charges_e": ["Hf +0.66"], "dipole_D": 0.0, "symmetry_number": 12}, "Si(OCH3)(OSiH3)3": {"spin": "singlet", "reacting_bonds": ["C–O 1.42 Å, order 0.87"], "charges_e": ["C -0.02"], "dipole_D": 1.13, "symmetry_number": 1}, "Hf(OSi(OSiH3)3)Cl3": {"spin": "singlet", "reacting_bonds": ["Hf–O 1.91 Å, order 1.09"], "charges_e": ["Hf +0.70"], "dipole_D": 1.79, "symmetry_number": 1}, "CH3Cl": {"spin": "singlet", "reacting_bonds": ["C–Cl 1.77 Å, order 0.97"], "charges_e": ["C -0.08"], "dipole_D": 1.95, "symmetry_number": 3}}, "reaction_enthalpy_at_298_K_kJ_mol": {"ωB97M-V": -37.7, "PW6B95-D3(BJ)": -41.9, "PBE0-D3(BJ)": -34.6, "r²SCAN-D4": -31.7, "range": "10.2 kJ/mol, 28% of their mean size", "signs": "agree"}, "of_which_zero_point_kJ_mol": -1.4, "reaction_entropy_at_298_K_J_mol_K": -34.6, "ωB97M-V_reaction_free_energy_at_1_bar_kJ_mol": {"100 °C": -24.9, "200 °C": -21.6, "300 °C": -18.5, "400 °C": -15.4}, "paths": [{"whole_spin": "singlet", "tries": 224, "path": "The lowest found. A lower one may exist.", "stages": [{"saddle_between": "the reactants' complex and the products' complex, by descents on the potential, whose saddle is like this one", "imaginary_mode_cm-1": "579i", "enthalpy_over_the_free_reactants_at_298_K_kJ_mol": {"ωB97M-V": 128.2, "PW6B95-D3(BJ)": 119.1, "PBE0-D3(BJ)": 141.3, "r²SCAN-D4": 128.7, "range": "22.2 kJ/mol, 17% of their mean size", "signs": "agree"}, "of_which_zero_point_kJ_mol": -0.5, "entropy_at_298_K_J_mol_K": -227.8, "parting": ["Hf–Cl 2.55 Å, order 0.61", "C–O 2.21 Å, order 0.23"], "forming": ["Hf–O 2.10 Å, order 0.62", "C–Cl 2.53 Å, order 0.38"], "other_bonds_between_the_two": ["Hf–O 2.32 Å, order 0.29"], "charge_on_the_first_reactants_atoms_e": -0.22, "structure_Å": "Hf 0.00 0.00 0.00; Cl -0.32 -0.09 2.34; Cl 1.92 -1.38 -0.21; Cl 1.01 2.09 -0.52; Cl -2.30 1.06 -0.35; C -3.22 -1.18 0.38; H -4.05 -0.55 0.06; H -3.19 -2.19 0.00; H -2.78 -0.99 1.36; O -1.26 -1.59 -0.55; Si -1.16 -1.58 -2.16; O -2.58 -1.34 -2.88; Si -3.50 -0.11 -3.47; H -2.66 1.09 -3.71; H -4.59 0.20 -2.50; H -4.10 -0.57 -4.75; O -0.17 -0.24 -2.30; Si 0.63 0.58 -3.53; H 2.08 0.55 -3.25; H 0.31 -0.18 -4.77; H 0.10 1.95 -3.62; O -0.45 -2.86 -2.81; Si 1.05 -3.51 -3.03; H 1.47 -4.26 -1.82; H 0.95 -4.44 -4.19; H 2.01 -2.43 -3.34"}], "lowest_complexes_found": [{"what": "the reactants' complex", "enthalpy_over_the_free_reactants_at_298_K_kJ_mol": {"ωB97M-V": -104.0, "PW6B95-D3(BJ)": -104.7, "PBE0-D3(BJ)": -89.5, "r²SCAN-D4": -82.9, "range": "21.8 kJ/mol, 23% of their mean size", "signs": "agree"}, "entropy_at_298_K_J_mol_K": -217.8, "parting": ["Hf–Cl 2.42 Å, order 0.95", "C–O 1.44 Å, order 0.82"], "forming": ["Hf–O 2.29 Å, order 0.32", "C–Cl 3.43 Å, order 0.00"], "other_bonds_between_the_two": ["Hf–O 2.33 Å, order 0.28"], "charge_on_the_first_reactants_atoms_e": -0.28}]}], "rates": {"°C": [100, 200, 300, 400], "log10_rate_constant_cm3_per_molecule_and_s": {"ωB97M-V": [-36.0, -31.9, -29.2, -27.2], "PW6B95-D3(BJ)": [-34.8, -30.9, -28.3, -26.5], "PBE0-D3(BJ)": [-37.9, -33.4, -30.4, -28.2], "r²SCAN-D4": [-36.1, -32.0, -29.2, -27.2], "range": [3.1, 2.5, 2.1, 1.7]}, "ωB97M-V_log10_chance_per_collision": [-26.3, -22.3, -19.6, -17.6], "ωB97M-V_limited_at_300_°C_by": "a saddle", "ωB97M-V_tunnelling_factor_at_the_highest_saddle": [1.2, 1.1, 1.1, 1.1]}, "doubts": ["Some of these results are doubtful; see the notes after them."], "notes_on_the_results": {"doubts": ["The highest saddle is also held by another of the model's groups (Hf–O 2.32 Å, order 0.29). Unless that is a neighbouring group of the site itself, a surface may not offer it, so the saddle may lie too low."]}, "run_times": ["search over shapes, conformers and spins, with the learned potential OrbMol-v2, 4 runs (5 to 21 atoms): 14 to 102 s each on 4 vCPUs (AMD EPYC).", "ωB97X-D3(BJ) relaxations and vibrations, and single points in four functionals, in PySCF (5 atoms): 181 s on 8 vCPUs (AMD EPYC).", "ωB97X-D3(BJ) relaxations and vibrations, and single points in four functionals, in PySCF (21 atoms): 1,387 s on 16 vCPUs (AMD EPYC).", "ωB97X-D3(BJ) relaxations and vibrations, and single points in four functionals, in PySCF (21 atoms): 3,838 s on 32 vCPUs (AMD EPYC).", "ωB97X-D3(BJ) relaxations and vibrations, and single points in four functionals, in PySCF (5 atoms): 38 s on 4 vCPUs (AMD EPYC).", "search for a reaction's path, with the learned potential OrbMol-v2, 2 runs (26 atoms): 1,016 to 1,298 s each on 16 vCPUs (AMD EPYC).", "ωB97X-D3(BJ) saddle search and vibrations, and single points in four functionals, in PySCF (26 atoms): 4,429 s on 32 vCPUs (Intel Xeon).", "ωB97X-D3(BJ) relaxation of a complex, its vibrations, and single points in four functionals, in PySCF (26 atoms): 7,012 s on 32 vCPUs (AMD EPYC)."]}